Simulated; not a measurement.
{"material": "amorphous Si₆₀Ta₄₀ oxynitride with 31% N", "family": "silicate, aluminate and oxynitride glasses", "design": {"Al": 0, "Mg": 0, "Sr": 0, "La": 0, "Y": 0, "Sc": 0, "Ta": 40, "Ti": 0, "nitrogen": 31}, "nominal_atomic_percent": {"Si": 20.66, "Ta": 13.77, "O": 45.25, "N": 20.33}, "method": "One small cell of this glass, which a learned potential quenched from the melt. r²SCAN in the DFT code relaxed the atoms without spin, in a cell whose volume the potential had set, and HSE06 was run on the result. A gap lies between a cell's highest filled and lowest empty levels at Γ, so tail and defect states count. The formation energy is from the elements' crystals and O₂ and N₂ molecules, with no correction. The quench is many orders of magnitude faster than any real melt's, and the glass has no hydrogen or pores, so a deposited film may be denser or lighter. This composition may crystallise, unmix or lose nitrogen when it is really melted.", "check_against_measurements": "None of these values has been checked against measurements.", "atoms_in_the_cell": {"N": 17, "O": 36, "Si": 17, "Ta": 11}, "shows_crystalline_order": false, "formation_energy_ev_per_atom": -2.212, "r2scan_gap_ev": 2.158, "hse06_gap_ev": 3.019, "relaxation": {"converged": true, "steps": 8, "energy_change_ev": -0.336, "largest_force_left_ev_per_angstrom": 0.039}, "structure_from_the_learned_potential": {"cubic_cell_side_angstrom": 10.5, "positions_angstrom": {"N": [[9.724, 3.879, 7.693], [10.433, 6.892, 7.646], [4.25, 5.009, 9.929], [6.919, 9.326, 9.624], [6.772, 6.554, 0.663], [10.484, 2.628, 10.368], [5.559, 2.477, 3.322], [4.095, 4.417, 7.473], [1.546, 8.579, 9.478], [7.784, 4.92, 6.242], [3.584, 8.89, 7.145], [5.384, 4.735, 4.956], [8.743, 7.088, 5.39], [6.181, 8.273, 4.539], [6.81, 0.306, 3.219], [6.158, 3.356, 0.431], [0.999, 4.424, 2.024]], "O": [[4.211, 8.164, 9.735], [9.374, 8.354, 9.604], [1.044, 1.847, 8.008], [4.397, 4.875, 2.456], [4.018, 2.059, 9.323], [1.647, 9.029, 1.876], [0.38, 4.94, 5.079], [9.395, 6.25, 1.862], [2.52, 2.405, 1.079], [9.322, 1.426, 6.633], [3.132, 8.464, 4.071], [8.244, 1.389, 1.017], [2.696, 0.065, 10.483], [2.937, 5.835, 5.217], [4.891, 0.957, 0.948], [0.476, 9.878, 6.883], [0.092, 0.001, 0.57], [6.725, 1.82, 5.729], [2.704, 6.605, 8.274], [0.598, 8.387, 4.448], [8.836, 2.874, 4.57], [1.708, 4.229, 8.94], [0.539, 6.377, 10.449], [6.811, 2.983, 8.081], [8.424, 9.214, 7.256], [5.168, 6.82, 6.289], [9.274, 10.186, 4.555], [1.473, 6.674, 2.722], [0.939, 1.465, 5.322], [5.487, 8.903, 1.893], [7.197, 5.895, 3.203], [7.917, 8.35, 2.407], [0.262, 1.91, 2.549], [8.993, 0.503, 9.137], [3.038, 3.471, 4.032], [4.819, 0.149, 5.067]], "Si": [[6.617, 9.111, 3.113], [3.49, 1.407, 0.242], [1.707, 8.266, 3.303], [0.425, 5.932, 1.487], [8.413, 9.473, 8.868], [5.966, 1.173, 4.453], [0.945, 2.853, 1.33], [3.036, 5.105, 8.665], [4.315, 5.408, 6.071], [3.007, 8.193, 8.577], [0.218, 7.506, 9.224], [0.432, 3.21, 8.739], [0.386, 0.985, 6.828], [7.877, 6.767, 2.002], [1.445, 9.628, 0.343], [9.552, 1.142, 0.023], [4.653, 3.845, 3.747]], "Ta": [[5.211, 3.426, 8.916], [6.444, 1.695, 1.683], [5.831, 8.301, 0.136], [9.919, 1.439, 4.197], [8.088, 2.984, 6.563], [9.698, 5.567, 6.536], [5.45, 5.041, 0.895], [4.4, 8.804, 5.474], [6.851, 6.323, 5.06], [9.686, 8.741, 5.824], [1.818, 4.925, 3.924]]}}, "structure_relaxed_by_dft": {"cubic_cell_side_angstrom": 10.5, "positions_angstrom": {"N": [[9.686, 3.817, 7.687], [10.454, 6.771, 7.753], [4.214, 5.028, 9.929], [6.93, 9.334, 9.659], [6.73, 6.556, 0.683], [0.004, 2.619, 10.368], [5.571, 2.466, 3.324], [4.11, 4.44, 7.487], [1.527, 8.605, 9.462], [7.778, 4.876, 6.225], [3.517, 8.907, 7.105], [5.387, 4.77, 4.945], [8.759, 7.091, 5.452], [6.208, 8.269, 4.523], [6.782, 0.309, 3.186], [6.129, 3.374, 0.38], [1.027, 4.419, 2.041]], "O": [[4.194, 8.151, 9.712], [9.383, 8.357, 9.646], [1.048, 1.826, 7.997], [4.42, 4.853, 2.456], [3.999, 2.02, 9.314], [1.625, 8.98, 1.869], [0.443, 4.867, 5.127], [9.382, 6.216, 1.891], [2.527, 2.408, 1.066], [9.381, 1.43, 6.46], [3.132, 8.44, 4.047], [8.25, 1.411, 1.004], [2.723, 0.034, 0.04], [2.952, 5.856, 5.254], [4.908, 0.971, 0.936], [0.471, 9.876, 6.809], [0.095, 0.006, 0.577], [6.754, 1.792, 5.706], [2.696, 6.62, 8.257], [0.552, 8.457, 4.422], [8.842, 2.909, 4.533], [1.7, 4.219, 8.923], [0.573, 6.413, 0.02], [6.756, 2.951, 8.063], [8.446, 9.204, 7.283], [5.198, 6.852, 6.302], [9.17, 10.236, 4.502], [1.456, 6.656, 2.793], [1.008, 1.474, 5.275], [5.481, 8.913, 1.889], [7.194, 5.891, 3.216], [7.925, 8.339, 2.389], [0.267, 1.917, 2.545], [9.008, 0.507, 9.14], [3.071, 3.499, 4.086], [4.792, 0.162, 5.047]], "Si": [[6.624, 9.097, 3.088], [3.485, 1.395, 0.244], [1.689, 8.269, 3.324], [0.427, 5.917, 1.542], [8.424, 9.469, 8.896], [5.965, 1.157, 4.461], [0.95, 2.858, 1.345], [3.022, 5.119, 8.656], [4.351, 5.436, 6.082], [2.997, 8.216, 8.562], [0.215, 7.49, 9.267], [0.425, 3.187, 8.724], [0.428, 0.985, 6.774], [7.869, 6.758, 1.999], [1.436, 9.618, 0.355], [9.558, 1.144, 0.03], [4.688, 3.848, 3.752]], "Ta": [[5.196, 3.399, 8.92], [6.449, 1.667, 1.706], [5.82, 8.291, 0.129], [9.928, 1.485, 4.23], [8.073, 3.009, 6.569], [9.702, 5.578, 6.546], [5.408, 5.044, 0.868], [4.386, 8.812, 5.466], [6.884, 6.362, 5.056], [9.611, 8.854, 5.761], [1.855, 4.935, 3.973]]}}, "run_times": ["a learned potential's quench at 7 K/ps in LAMMPS, 4 melts to a run, 4 runs (398 to 401 atoms): 2,813 to 4,245 s each on 4 vCPUs (AMD EPYC, Intel Xeon).", "a learned potential's quench of 6 small cells in LAMMPS (81 atoms): 158 s on 4 vCPUs (Intel Xeon).", "r²SCAN relaxation, 6 runs (76 to 84 atoms): 27 to 79 s each on 16 vCPUs (AMD EPYC, Intel Xeon).", "r²SCAN single point, 6 runs (76 to 84 atoms): 7 to 15 s each on 16 vCPUs (AMD EPYC, Intel Xeon).", "HSE06 single point, 6 runs (76 to 84 atoms): 20 to 32 s each on 16 vCPUs (AMD EPYC, Intel Xeon)."]}